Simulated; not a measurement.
{"series": "The size of an interstitial N in crystals with a gap, at the charge +1", "what_changes": "the host", "about": "These values are gathered from the members' own records, and the series may have further members that aren't given here. A pair of members is compared in the methods that have both. The methods disagree on it if two put it in opposite orders, each by more than any stated margin, and it's otherwise too close to tell if one is within that margin. Signs are counted likewise. A percentage is null where the mean size is within the margin. Agreement between methods doesn't show that they're right.", "quantities": [{"quantity": "the relaxation volume with the Fermi level tied to the conduction band's edge, in Å³", "methods_and_checks": ["Plane-wave PAW DFT, from supercells' stresses, with each method on its own lattice. Against measurements, and as a share of their mean size, HSE06 missed the volumes of 12 dopants in Si, Ge, GaAs and diamond by 20% on average, the pressure shifts of 16 levels in Si, Ge, GaAs and InP by 19%, and the traceless dipoles of 6 defects in Si and diamond by 26%, with every clear sign right. Most of those levels' shifts are largely the band's own. No other host was checked, and so no oxide or nitride."], "members": [{"member": "3C-SiC", "HSE06": 9.9, "DD-r²SCAN": 10.1, "r²SCAN": 10.2}, {"member": "4H-SiC", "HSE06": 10.7, "DD-r²SCAN": 10.8, "r²SCAN": 10.9}, {"member": "bixbyite In2O3", "HSE06": 16.6, "DD-r²SCAN": 15.8, "r²SCAN": 15.9}, {"member": "diamond", "HSE06": 10.5, "DD-r²SCAN": 10.6, "r²SCAN": 10.9}, {"member": "monoclinic HfO2", "HSE06": 2.5, "DD-r²SCAN": 3.1, "r²SCAN": 3.4}, {"member": "monoclinic ZrO2", "HSE06": 1.8, "DD-r²SCAN": 1.9, "r²SCAN": 2.3}, {"member": "silicon", "HSE06": 3.2, "DD-r²SCAN": 3.4, "r²SCAN": 3.4}, {"member": "wurtzite AlN", "HSE06": 18.6, "DD-r²SCAN": 18.5, "r²SCAN": 18.6}, {"member": "wurtzite GaN", "HSE06": 19.1, "DD-r²SCAN": 18.7, "r²SCAN": 18.8}, {"member": "wurtzite ZnO", "HSE06": 17.7, "DD-r²SCAN": 17.0, "r²SCAN": 16.3}, {"member": "zinc-blende BN", "HSE06": 10.9, "DD-r²SCAN": 11.0, "r²SCAN": 11.1}, {"member": "zinc-blende GaAs", "HSE06": 31.2, "DD-r²SCAN": 30.6, "r²SCAN": 30.4}, {"member": "α-quartz", "note": "This volume may depend on the supercell."}, {"member": "β-Ga2O3", "HSE06": 18.9, "DD-r²SCAN": 18.3, "r²SCAN": 18.4}, {"member": "β-Si3N4", "HSE06": 14.1, "DD-r²SCAN": 13.9, "r²SCAN": 14.1}]}]}